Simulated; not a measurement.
{"formula": "Ta2Pd3S8", "space_group": "Pbam", "property": "lattice thermal conductivity", "of": {"temperature_K": 600}, "method": {"name": "the phonons' Boltzmann equation with three-phonon, four-phonon and isotope scattering, and wave-like tunnelling between branches, on forces from r²SCAN", "program": "The DFT code, phono3py 4.13 and FourPhonon 1.3, with our own scripts for the force constants", "known_error": "In our test of r²SCAN near 300 K on 44 crystals that are bonded in three dimensions, it lay typically 13% above single crystals' measured values and 50% above polycrystals', and one in ten was off by a factor of 2."}, "notes": ["The crystal is taken as perfectly ordered, and any mixing of its elements on one kind of site, as in a solid solution, would usually lower the conductivity, and greatly if their masses differ widely.", "The conductivity is a mean over directions, for the perfect lattice as it is at 0 K, whether or not that survives to this temperature.", "The force constants were fitted to the forces in 54 randomly displaced supercells, with Born charges found by perturbation theory with r²SCAN.", "The strongest bonds set the cubic forces' share, which says little of a loosely held atom.", "The carriers' medians are weighted by the heat that each mode carries, and that of the free path needn't be the product of the other two. These medians follow whichever modes still carry the heat, so more scattering can raise them.", "The carriers' speed along a direction is only its part that way, and the figures that name no direction are of the mean.", "Branches are counted from the lowest at each wavevector.", "The phonons' mesh has 225 wavevectors, and a listed mode's share of the heat is that of all its equivalent wavevectors together. The modes nearest Γ also stand for the longer waves that the mesh misses, so their shares, and those of the lowest frequencies, depend on the mesh.", "Tunnelling between branches is in the conductivity, and is left out of the shares of the heat and of the medians.", "The grains' walls are taken to scatter every phonon. The values by axis within one grain include tunnelling.", "An element's sites are numbered in the order in which the structure lists them.", "Wavevectors q are in the reciprocal axes of the conventional cell.", "The values leave out spin–orbit coupling."], "values": {"conductivity_W_per_m_K": 6.9, "conductivity_by_axis_W_per_m_K": {"a": 2.2, "b": 1.6, "c": 17}, "isotopically_pure_conductivity_W_per_m_K": 7.0, "conductivity_in_100_nm_grains_W_per_m_K": 4.5, "conductivity_by_axis_within_one_100_nm_grain_W_per_m_K": {"a": 1.0, "b": 0.88, "c": 12}, "frequency_below_which_heat_is_carried_in_100_nm_grains_cm-1": {"50%": 65, "90%": 131}, "percent_of_heat_by_the_lowest_three_branches_in_100_nm_grains": 31, "lattice_thermal_diffusivity_mm2_per_s": 3.6, "isochoric_heat_capacity_MJ_per_m3_K": 1.92, "heat_carriers": {"median_free_path_nm": 44, "median_speed_km_per_s": 2.2, "median_lifetime_ps": 19, "percent_of_heat_capacity_that_carries_half_the_heat": 2.0}, "heat_carriers_along_the_best_direction": {"median_speed_km_per_s": 2.3, "median_lifetime_ps": 12, "percent_of_heat_capacity_that_carries_half_the_heat": 2.0}, "heat_carriers_along_the_worst_direction": {"median_speed_km_per_s": 1.3, "median_lifetime_ps": 37, "percent_of_heat_capacity_that_carries_half_the_heat": 0.18}, "frequency_below_which_heat_is_carried_cm-1": {"50%": 48, "90%": 122}, "percent_of_heat_by_frequency_cm-1": {"0 to 20": 14, "20 to 40": 24, "40 to 60": 21, "60 to 80": 14, "80 to 100": 10, "100 to 120": 7, "120 to 140": 6, "140 to 160": 2, "over 160": 3}, "percent_of_heat_by_branch": {"1": 17, "2": 12, "3": 14, "4": 7, "5": 7, "6": 4, "7 to 78": 40}, "modes_that_carry_the_most_heat": [{"branch": 3, "at": "q = (1/5, 0, 1/15)", "equivalent_wavevectors": 4, "frequency_cm-1": 34, "speed_km_per_s": 3.8, "lifetime_ps": 64, "percent_of_heat": 3.1}, {"branch": 1, "at": "q = (1/5, 0, 0)", "equivalent_wavevectors": 2, "frequency_cm-1": 10, "speed_km_per_s": 1.6, "lifetime_ps": 540, "percent_of_heat": 2.6}, {"branch": 3, "at": "q = (0, 0, 1/15)", "equivalent_wavevectors": 2, "frequency_cm-1": 32, "speed_km_per_s": 4.0, "lifetime_ps": 65, "percent_of_heat": 2.0}, {"branch": 2, "at": "q = (0, 0, 1/15)", "equivalent_wavevectors": 2, "frequency_cm-1": 10, "speed_km_per_s": 1.9, "lifetime_ps": 240, "percent_of_heat": 1.6}, {"branch": 1, "at": "q = (1/5, 1/3, 1/15)", "equivalent_wavevectors": 8, "frequency_cm-1": 18, "speed_km_per_s": 1.9, "lifetime_ps": 63, "percent_of_heat": 1.4}, {"branch": 7, "at": "q = (1/5, 1/3, 1/15)", "equivalent_wavevectors": 8, "frequency_cm-1": 48, "speed_km_per_s": 3.1, "lifetime_ps": 27, "percent_of_heat": 1.2}, {"branch": 3, "at": "q = (2/5, 1/3, 1/15)", "equivalent_wavevectors": 8, "frequency_cm-1": 36, "speed_km_per_s": 2.7, "lifetime_ps": 31, "percent_of_heat": 1.2}, {"branch": 3, "at": "q = (2/5, 0, 1/15)", "equivalent_wavevectors": 4, "frequency_cm-1": 38, "speed_km_per_s": 3.3, "lifetime_ps": 40, "percent_of_heat": 1.2}], "heat_capacity_weighted_anharmonic_linewidth_percent_of_frequency": 1.5, "cubic_forces_at_classical_thermal_displacements_percent_of_harmonic": 22, "four_phonon_percent_of_heat_carrying_phonons_scattering": 10, "tunnelling_percent_of_conductivity": 2}, "structure": {"cell": {"a": 10.639, "b": 14.773, "c": 3.452}, "sites": [["Pd", "2a", 0, 0, 0], ["Pd", "4g", 0.1391, 0.2758, 0], ["Ta", "4h", 0.1994, 0.8776, 0.5], ["S", "4g", 0.0341, 0.8441, 0], ["S", "4g", 0.2202, 0.9982, 0], ["S", "4h", 0.0724, 0.3737, 0.5], ["S", "4h", 0.2349, 0.7152, 0.5]], "relaxed_in": "r²SCAN", "starting_structure": "a guess, made by putting other elements into another crystal's structure, and relaxing or resizing it with learned potentials"}, "ground_state": {"method": "r²SCAN", "program": "dft", "energy_above_hull_meV_per_atom": 0, "magnetic_order": "none"}, "notes_on_the_results": {"notes": ["The conductivity would be 13% higher without four-phonon scattering, and 10% lower in the relaxation-time approximation.", "Our own correction for the longest sound waves, which phono3py's mesh samples poorly, gives 8% of the conductivity.", "By the fitted force constants, the lowest optical mode at Γ is 23 cm⁻¹, moving the atoms mostly along c, with 45% of its kinetic energy on Ta, 30% on S and 26% on Pd (26% on Pd2); and the lowest mode of the waves that double the cell, at q = (0, 1/2, 0), is 15 cm⁻¹, moving the atoms mostly along c, with 41% of its kinetic energy on Ta, 31% on Pd (24% on Pd2) and 28% on S. Under 40 cm⁻¹ the fit can be off by tens of cm⁻¹, and can hide a weak instability. A mode can be low because its atoms are heavy, so these shares needn't show which atom is held most loosely.", "A separate calculation of its harmonic spectrum, by frozen waves, found no imaginary mode at its own wavevectors.", "The remaining notes are on the crystal's structure and ground state.", "At its size, the gap in r²SCAN is typically 20 to 40% too narrow, by our tests, and can be under half the real one."]}, "run_times": {"this_property": ["Drawing of randomly displaced supercells: 3 s on 4 vCPUs (Intel Xeon).", "r²SCAN single point, 58 runs: from 12 s (78 atoms, 5 k-points) to 3.6 min (130 atoms, 12 k-points) on 16 vCPUs, summing to 52 min.", "r²SCAN DFPT permittivity and Born charges with their ground state (26 atoms, 60 k-points, further k-points of its own for the field's response): 4.3 min on 16 vCPUs (Intel Xeon).", "phono3py and FourPhonon, phonon Boltzmann transport with three-phonon scattering and randomly sampled four-phonon processes, after a fit of force constants to given forces (26 atoms, 225 three-phonon q-points): 4.1 min on 16 vCPUs (AMD EPYC).", "Together these used 16 vCPU-hours."]}}